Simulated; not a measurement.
{"formula": "Pd7GaGe2", "space_group": "I4/mmm", "property": "plasma frequency and Fermi velocity", "method": {"name": "r²SCAN", "program": "The DFT code and BoltzTraP2 26.3.1", "known_error": "In our tests on 28 metals, its plasma frequencies missed the measured ones by 13% in the median and were mostly too high, most of all in the magnets Fe and FeSn, at 1.7 and 2.6 times the measured."}, "notes": ["BoltzTraP2 interpolated the bands from 157 irreducible k-points. The sums over the Fermi surface are at 300 K, without spin–orbit coupling. The plasma frequency is Drude's, unscreened. All electrons are taken to have one mean free path λ, which isn't calculated. Correlations that make electrons heavier are left out."], "structure": {"cell": {"a": 4.008, "c": 19.499}, "sites": [["Pd", "2a", 0, 0, 0], ["Pd", "4d", 0, 0.5, 0.25], ["Pd", "8g", 0, 0.5, 0.0967], ["Ga", "2b", 0, 0, 0.5], ["Ge", "4e", 0, 0, 0.1716]], "relaxed_in": "r²SCAN", "starting_structure": "a guess, made by putting other elements into a known structure and scaling its cell"}, "values": {"plasma_frequency_eV": 4.46, "rms_fermi_velocity_1e5_m_per_s": 6.26, "resistivity_times_mean_free_path_1e-16_ohm_m2": 16.6, "lowest_plasma_frequency_eV": 4.18, "highest_plasma_frequency_eV": 4.97, "resistivity_times_mean_free_path_along_best_axis_1e-16_ohm_m2": 13.1, "resistivity_times_mean_free_path_along_worst_axis_1e-16_ohm_m2": 19.2}, "ground_state": {"method": "r²SCAN", "program": "dft", "energy_above_hull_meV_per_atom": 40, "magnetic_order": "none"}, "notes_on_the_results": {"notes": ["The plasma frequency is 4.18 eV in the ab plane and 4.97 along c, with a root mean square of 4.46. On their own k-mesh, these sums have 0.30 states per eV and atom at the Fermi level.", "The resistivity times λ is 19.2 × 10⁻¹⁶ Ω m² in the ab plane and 13.1 along c, with a harmonic mean of 16.6."]}, "run_times": {"this_property": ["r²SCAN single point with band energies (10 atoms, 288 k-points, bands at 60 k-points): 16 s on 4 vCPUs (AMD EPYC).", "r²SCAN single point with band energies, 2 runs (10 atoms, 288 k-points): 9 s (bands at 157 k-points) and 17 s (bands at 320 k-points) on 16 vCPUs (AMD EPYC).", "BoltzTraP2, band interpolation and Boltzmann transport, 2 runs (10 atoms, 7 bands): 9 s (60 irreducible k-points) and 10 s (157 irreducible k-points) on 4 vCPUs (Intel Xeon).", "Together these used 9.3 vCPU-minutes."]}}